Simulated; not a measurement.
{"reaction": "CoCp2 + HCOOH → Co(HCOO)Cp + CpH", "what": "Protolysis in the gas: the HCOO of HCOOH takes the place of Cp on Co, and that leaves with its H.", "abbreviations": {"CpH": "cyclopentadiene, C5H6", "Cp": "cyclopentadienyl, C5H5", "HCOO": "formate"}, "about": "One reaction of two uncharged molecules in the gas. The first is a precursor for atomic layer or chemical vapour deposition, a fragment of one or the product of its earlier exchanges, and the other a co-reactant, etchant, by-product or radical that it may meet. Such reactions run where doses overlap, and are only analogues of those on a surface. The reaction was listed by rule, so the same pair may react faster in another way, and its molecules may never have been made. Each is taken as a monomer, though some, such as BH3 and many of Al's, dimerise. Formulas show which atoms are joined, and no multiple bonds.", "method": {"program": "PySCF 2.15.1, in Gaussian basis sets with density fitting. Elements beyond Kr have scalar-relativistic core potentials, and lighter ones no relativity.", "search": "The learned potential OrbMol-v2 searched each molecule's shapes, conformers and spins. It sought the path from random guesses with the bonds half made, and by drawing the free molecules together, and followed each saddle down on both sides. Isomers of one complex are taken to interconvert freely.", "structures": "The lowest few forms of each molecule and the lowest path's saddles were relaxed in ωB97X-D3(BJ), in def2-TZVP with def2-SVP on C and H. So were that path's intermediates, and the reactants' complex and the deepest one where the potential binds them by over 34 kJ/mol, in one whole spin. That functional also gave the harmonic vibrations (by finite differences), the dipoles, the Mayer bond orders and the Hirshfeld charges, whose free atoms are spherical, spin-restricted Hartree–Fock ones.", "energies": "Single points on those structures in def2-TZVPD, with no counterpoise correction. ωB97M-V is the main method, and each molecule has the spin that is lowest in it. Open shells are unrestricted, and so is a singlet saddle, pair's complex or molecule with a partly filled d shell, where ωB97X-D3(BJ) finds that lower. Those states were tested for stability only in that functional, from which the others start. The d⁰ molecules of Cr, Ru and Os were tested too, unless a doubt says otherwise, but are taken as open shells only where all four functionals prefer that by 8 kJ/mol or more, since exact exchange favours it. Other singlet molecules are restricted and untested. r²SCAN has no exact exchange, and usually puts barriers too low. Spin–orbit coupling is left out, but for the levels of free O, OH and halogen atoms, which are from separate first-order PBE0 runs in our DFT code.", "thermal_terms": "Ideal gases at 1 bar, of rigid rotors with unscaled harmonic vibrations, each in one conformer. The entropy of modes under about 100 cm⁻¹ is damped by Grimme's formula. All the methods share these terms.", "rates": "Transition-state theory from the free reactants over each saddle, with Eckart's tunnelling. That is in series with their meeting, as hard spheres 5 Å across, and with the products' parting, by detailed balance with such a meeting (or for a single product, with its falling apart at kT/h). They're forward rates, in the limit of high pressure, with any complex in a steady state. An error of 10 kJ/mol changes one eightfold at 300 °C. The shared entropies' error can be tenfold too, and isn't in the spread."}, "known_errors": ["Against measurements on small molecules, ωB97M-V missed three of our five marks. Its reaction enthalpies are off by 7 kJ/mol on average (8%) in 27 cases with no transition metal, which passed, and by 20 (24%) in 14 with one, which missed. Its 16 rates of abstraction are off threefold on average, which passed. Its 12 other rates are off twentyfold, and their changes between like cases by 106%, which missed. The worst are its only two of transition metals: Ti(NMe2)4 with NH3 is ten million times too slow, for no known reason, and Fe(CO)4 with H2, which changes spin, 20,000 times too fast. Its 20 activation energies are off by 7 kJ/mol (42%), which missed. In that order CCSD(T), which lacks that Ti case, is off by 6%, 16%, elevenfold, eightfold and 21%. Four more cases have no calculated rate. Nearly all the rates are of silanes and germanes, and none is of Mo, W, Ru, Rh or Ir, nor of an exchange between centres, a silylation, an addition to an oxo or a transfer of O.", "In 47 random cases with a rate, most of them small, a separate search from other random starts gave one over ten times higher in 1 (2%), by 300,000 times, and over ten times lower in 2.", "DFT refines only the potential's lowest saddle for a stage, unless that fails. "], "molecules": {"CoCp2": {"spin": "doublet", "other_spins_over_it_kJ_mol": {"quartet": {"ωB97M-V": 6.2, "PW6B95-D3(BJ)": 14.9, "PBE0-D3(BJ)": 9.6, "r²SCAN-D4": 52.0}}, "reacting_bonds": ["Co–C 2.08 Å, order 0.49; summed over that group's 5 donor atoms, 2.18"], "charges_e": ["Co +0.12"], "dipole_D": 0.0, "symmetry_number": 10}, "HCOOH": {"spin": "singlet", "reacting_bonds": ["H–O 0.97 Å, order 0.95"], "dipole_D": 1.52, "symmetry_number": 1}, "Co(HCOO)Cp": {"spin": "quartet", "other_spins_over_it_kJ_mol": {"doublet": {"ωB97M-V": 36.8, "PW6B95-D3(BJ)": 29.0, "PBE0-D3(BJ)": 36.5, "r²SCAN-D4": 0.2}}, "reacting_bonds": ["Co–O 2.07 Å, order 0.49; summed over that group's 2 donor atoms, 0.98"], "charges_e": ["Co +0.38"], "dipole_D": 0.9, "symmetry_number": 1}, "CpH": {"spin": "singlet", "reacting_bonds": ["H–C 1.11 Å, order 0.92"], "dipole_D": 0.49, "symmetry_number": 2}}, "reaction_enthalpy_at_298_K_kJ_mol": {"ωB97M-V": 8.5, "PW6B95-D3(BJ)": 22.9, "PBE0-D3(BJ)": 15.2, "r²SCAN-D4": 61.4, "range": "52.9 kJ/mol, 196% of their mean size", "signs": "agree"}, "of_which_zero_point_kJ_mol": -2.3, "ωB97M-V_reaction_free_energy_at_1_bar_kJ_mol": {"100 °C": -6.8, "200 °C": -10.8, "300 °C": -14.7, "400 °C": -18.5}, "paths": [{"whole_spin": "doublet", "tries": 208, "path": "The lowest found. A lower one may exist.", "stages": [{"saddle_between": "the reactants' complex and the products' complex, by descents on the potential, whose saddle is like this one", "imaginary_mode_cm-1": "1523i", "enthalpy_over_the_free_reactants_at_298_K_kJ_mol": {"ωB97M-V": 80.4, "PW6B95-D3(BJ)": 86.9, "PBE0-D3(BJ)": 68.6, "r²SCAN-D4": 60.2, "range": "26.7 kJ/mol, 36% of their mean size", "signs": "agree"}, "of_which_zero_point_kJ_mol": -7.9, "entropy_at_298_K_J_mol_K": -163.3, "parting": ["Co–C 2.22 Å, order 0.40; summed over that group's 5 donor atoms, 0.93", "H–O 1.23 Å, order 0.44"], "forming": ["Co–O 1.95 Å, order 0.45; summed over that group's 2 donor atoms, 0.49", "H–C 1.42 Å, order 0.46"], "charge_on_the_first_reactants_atoms_e": 0.07, "spin_on_them": 0.98, "structure_Å": "Co 0.00 0.00 0.00; C 1.54 -0.33 -1.56; H 0.94 -0.88 -2.29; C 1.48 1.05 -1.29; H 0.77 1.76 -1.73; C 2.66 1.41 -0.55; H 2.87 2.41 -0.16; C 3.43 0.29 -0.38; H 4.37 0.23 0.18; C 2.74 -0.86 -0.93; H 3.24 -1.76 -1.29; C -1.88 0.31 0.90; H -1.98 0.76 1.89; C -1.69 -1.09 0.63; H -1.64 -1.88 1.39; C -1.54 -1.26 -0.75; H -1.34 -2.20 -1.27; C -1.57 0.04 -1.35; H -1.45 0.26 -2.41; C -1.86 1.00 -0.33; H -1.95 2.08 -0.47; O 0.96 0.02 1.69; C 1.66 -0.92 2.14; H 1.81 -0.95 3.24; O 2.22 -1.83 1.47; H 2.35 -1.42 0.31"}], "lowest_complexes_found": [{"what": "the products' complex", "enthalpy_over_the_free_reactants_at_298_K_kJ_mol": {"ωB97M-V": 7.8, "PW6B95-D3(BJ)": 19.3, "PBE0-D3(BJ)": 12.0, "r²SCAN-D4": -3.8, "range": "23.1 kJ/mol, 215% of their mean size", "signs": "differ"}, "entropy_at_298_K_J_mol_K": -161.8, "parting": ["Co–C 2.10 Å, order 0.55; summed over that group's 5 donor atoms, 1.08", "H–O 4.25 Å, order 0.00"], "forming": ["Co–O 1.93 Å, order 0.56; summed over that group's 2 donor atoms, 0.77", "H–C 1.10 Å, order 0.92"], "charge_on_the_first_reactants_atoms_e": 0.33, "spin_on_them": 0.98}]}, {"whole_spin": "quartet", "tries": 176, "path": "The lowest found. A lower one may exist.", "stages": [{"saddle_between": "the reactants' complex and the products' complex, by descents on the potential, whose saddle is like this one", "imaginary_mode_cm-1": "1091i", "enthalpy_over_the_free_reactants_at_298_K_kJ_mol": {"ωB97M-V": 51.3, "PW6B95-D3(BJ)": 60.6, "PBE0-D3(BJ)": 35.5, "r²SCAN-D4": 69.0, "range": "33.5 kJ/mol, 62% of their mean size", "signs": "agree"}, "of_which_zero_point_kJ_mol": -12.5, "entropy_at_298_K_J_mol_K": -138.1, "parting": ["Co–C 2.34 Å, order 0.29; summed over that group's 5 donor atoms, 0.75", "H–O 1.30 Å, order 0.39"], "forming": ["Co–O 2.00 Å, order 0.42", "H–C 1.33 Å, order 0.50"], "charge_on_the_first_reactants_atoms_e": 0.14, "spin_on_them": 2.94, "structure_Å": "Co 0.00 0.00 0.00; C 1.08 1.32 -1.62; H 1.80 1.80 -0.95; C 0.05 1.96 -2.29; H -0.22 3.01 -2.19; C -0.62 1.00 -3.14; H -1.13 1.28 -4.07; C 0.10 -0.25 -3.00; H -0.12 -1.17 -3.53; C 1.11 -0.07 -2.06; H 1.87 -0.81 -1.79; C -0.03 -1.35 1.80; H -0.82 -2.09 1.93; C 1.21 -1.57 1.13; H 1.53 -2.50 0.66; C 1.95 -0.36 1.18; H 2.94 -0.19 0.74; C 1.17 0.61 1.87; H 1.46 1.64 2.07; C -0.05 -0.01 2.26; H -0.87 0.47 2.79; O -2.00 0.06 -0.09; C -2.98 0.26 -0.83; H -3.98 0.13 -0.37; O -2.98 0.59 -2.04; H -1.77 0.76 -2.51"}]}], "rates": {"whole_spin": "quartet", "°C": [100, 200, 300, 400], "log10_rate_constant_cm3_per_molecule_and_s": {"ωB97M-V": [-20.5, -19.0, -18.0, -17.3], "PW6B95-D3(BJ)": [-21.8, -20.1, -18.9, -18.0], "PBE0-D3(BJ)": [-18.3, -17.3, -16.6, -16.1], "r²SCAN-D4": [-23.1, -21.1, -19.7, -18.7], "range": [4.8, 3.8, 3.1, 2.6]}, "ωB97M-V_log10_chance_per_collision": [-11.1, -9.7, -8.7, -8.0], "ωB97M-V_limited_at_300_°C_by": "a saddle", "ωB97M-V_tunnelling_factor_at_the_highest_saddle": [2.3, 1.7, 1.4, 1.3]}, "doubts": ["Some of these results are doubtful; see the notes after them."], "notes_on_the_results": {"doubts": ["On the potential the doublet saddle's descent towards the reactants stops in a strained form, about 75 kJ/mol over them. The way between the two wasn't sought, so the barrier may be higher.", "On the potential the quartet saddle's descent towards the reactants stops in a strained form, about 22 kJ/mol over them. The way between the two wasn't sought, so the barrier may be higher.", "The rate is the quartet path's, which the reactants in their lowest spins can reach only by a change of spin. That crossing wasn't calculated, and can make it far slower.", "The doublet path, which the reactants enter with no crossing, gives a log10 rate constant of -21.7 at 300 °C in ωB97M-V, which is what would remain if they never crossed on the way in."]}, "run_times": ["search over shapes, conformers and spins, with the learned potential OrbMol-v2, 4 runs (5 to 21 atoms): 20 to 168 s each on 4 vCPUs (AMD EPYC, Intel Xeon).", "ωB97X-D3(BJ) relaxations and vibrations, and single points in four functionals, in PySCF, 2 runs (15 to 21 atoms): 3,532 to 5,357 s each on 8 vCPUs (AMD EPYC).", "ωB97X-D3(BJ) relaxations and vibrations, and single points in four functionals, in PySCF, 2 runs (5 to 11 atoms): 63 to 154 s each on 4 vCPUs (AMD EPYC).", "search for a reaction's path, with the learned potential OrbMol-v2, 4 runs (26 atoms): 817 to 2,421 s each on 16 vCPUs (AMD EPYC, Intel Xeon).", "ωB97X-D3(BJ) saddle search and vibrations, and single points in four functionals, in PySCF, 2 runs (26 atoms): 5,770 to 7,787 s each on 16 vCPUs (AMD EPYC).", "ωB97X-D3(BJ) relaxation of a complex, its vibrations, and single points in four functionals, in PySCF (26 atoms): 7,255 s on 16 vCPUs (AMD EPYC)."]}